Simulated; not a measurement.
{"formula": "Zn2MnTe3", "space_group": "P3m1", "property": "magnetic ground state among collinear orders", "method": {"name": "r²SCAN+rVV10", "program": "dft", "known_error": "On insulators without a U in our tests, it told rightly whether a magnet has a net moment or is an antiferromagnet in 124 of 135, missed measured ordered moments by 0.4 μB on average, and gave an order to 9 of 22 that really have none. Its competing phases and elements may have used any of our builds. Put on one zero, their energies agreed within 0.13 meV per atom in nine of ten, but about one magnetic run in fifty ended in another state."}, "notes": ["The moments are spins alone, and a site's is that within a sphere whose radius is about 0.4 of its atom's shortest bond.", "The values with spin–orbit coupling rest on a further run, with no atom moved and the spins started along c. All the others leave it out.", "Without a U, the gap in r²SCAN+rVV10 of a compound with moments on an open d shell can be several times too narrow.", "With spin–orbit coupling a gap in r²SCAN+rVV10 is usually too narrow, so it needn't be nearer the real one than the gap without."], "caution": "Some of these results are doubtful; see the notes after them.", "values": {"magnetic_order": "antiferromagnetic", "kind_of_order_is_decided_in_this_method": true, "net_moment_μB_per_formula_unit": 0.0, "site_moments_μB": {"Mn": [4.31, -4.31]}, "with_spin_orbit": {"sizes_of_spin_moments_μB": {"Mn": 4.31}}, "without_it_on_the_same_k_points": {"sizes_of_spin_moments_μB": {"Mn": 4.31}}, "list_of_orders": [{"order": "the ground state's order (spins opposed in 2/3 of the Mn–Mn pairs at 4.35 Å and none at 10.71 Å)", "energy_meV_per_magnetic_atom": -75}, {"order": "spins opposed in 2/3 of the Mn–Mn pairs at 4.35 Å and all at 10.71 Å", "energy_meV_per_magnetic_atom": -75}, {"order": "spins opposed in none of the Mn–Mn pairs at 4.35 Å and all at 10.71 Å", "energy_meV_per_magnetic_atom": -2.3}, {"order": "parallel spins", "energy_meV_per_magnetic_atom": 0}]}, "structure": {"cell": {"a": 4.329, "c": 10.726}, "sites": [["Zn", "1a", 0, 0, 0], ["Zn", "1b", "1/3", "2/3", 0.3252], ["Mn", "1c", "2/3", "1/3", 0.6604], ["Te", "1a", 0, 0, 0.7537], ["Te", "1b", "1/3", "2/3", 0.0796], ["Te", "1c", "2/3", "1/3", 0.407]], "relaxed_in": "r²SCAN+rVV10", "starting_structure": "a guess, made by putting other elements into another crystal's structure, and relaxing or resizing it with learned potentials"}, "ground_state": {"method": "r²SCAN+rVV10", "program": "dft", "energy_above_hull_meV_per_atom": 18}, "notes_on_the_results": {"notes": ["By their coarse meshes of k-points, the list's energies can be several meV off.", "Spins are opposed in 2/3 of the Mn–Mn pairs at 4.33 Å. The spins form alternating (100) layers, 3.7 Å apart.", "This is the lowest state found from four collinear starts. The list's distances and energies, per Mn, are from rougher runs with fewer k-points, on the structure relaxed from parallel spins. With the two compared states relaxed and with the full k-points, this state lies 78 meV per Mn below parallel spins.", "By our own fit to the orders' energies, the Mn–Mn pairs at 4.35 Å favour opposed spins, yet this order has 1/3 of them parallel. So a non-collinear order, which this search leaves out, may be lower.", "In its magnetic order, a distortion strains the crystal by up to 0.3%, which is averaged out in the structure that is given."]}}